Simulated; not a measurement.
{"formula": "CaAu2F8", "space_group": "P4/mcc", "property": "orbital make-up of the electronic states", "method": {"name": "r²SCAN, with Löwdin's projections of the states", "program": "our DFT code", "known_error": "In our tests on 61 crystals, our DFT code and VASP agreed within 0.05 eV on a centre and 1 point on a share nine times in ten, but another choice of orbitals often changes a share by 10 to 60% of itself, and typically moves a centre by 0.1 eV, or by 0.3 for an early metal's d and 0.7 for a metal's p."}, "notes": ["Our DFT code projects the states on free atoms' orbitals, made orthogonal by Löwdin's method, and our own script averages over energy, so counts and shares are approximate.", "A shell's centre is the mean energy of the middle 80% of its filled states, over all its element's atoms, and its marks are the means around their 10% and 90% points. Its count includes its share of the bonds, so a formally empty shell has one too.", "What a shell has below the lowest energy that is counted, as in the 2s bands of N, O and F, is left out, so its count can be short.", "Energies are from the valence-band top, and states are counted down to −12 eV. A shell may have gaps between its marks, so its centre is a mean and needn't be a level. Weight in a distant band can pull a mark far out, and the centre too.", "The shares of the highest filled and the lowest empty state are means over any states that are degenerate with them. Those within 0.3 eV can differ, since a flatter band nearby can outweigh that state.", "The rest of the states lies in shells that aren't named, such as most elements' outer s, or in no orbital, as between the atoms. Most metals' empty p shells aren't projected on, so their neighbours' counts and shares take in part of that weight.", "The empty d shell of Ca is projected on for the shares, and not for the counts.", "The d shell of Ca is wide enough to take in part of the neighbours' states, so its weight in the filled states can be too high.", "These states are calculated without spin–orbit coupling, which would split Au 5d.", "The remaining notes are on the crystal's structure and ground state.", "In our tests on compounds of Rh, Ir, Pd, Pt or Au with oxygen or a halogen, the gap in r²SCAN was typically 30 to 50% narrower than HSE06's, which may itself be too wide."], "values": {"filled_shells": {"Au 5d": {"electrons_per_atom": 8.6, "centre_eV": -2.68, "lower_mark_eV": -5.8, "upper_mark_eV": -0.4}, "F 2p": {"electrons_per_atom": 5.6, "centre_eV": -2.83, "lower_mark_eV": -5.4, "upper_mark_eV": -0.7}}, "shares_within_0.3_eV_of_the_valence_band_top_percent": {"F 2p": 54, "Au 5d": 44, "the rest": 2}, "shares_within_0.3_eV_of_the_conduction_band_bottom_percent": {"Au 5d": 50, "F 2p": 43, "Ca 3d": 2, "the rest": 5}, "shares_of_the_highest_filled_state_percent": {"F 2p": 55, "Au 5d": 43, "the rest": 2}, "shares_of_the_lowest_empty_state_percent": {"Au 5d": 51, "F 2p": 38, "Ca 3d": 6, "the rest": 5}}, "structure": {"cell": {"a": 5.806, "c": 10.513}, "sites": [["Ca", "2a", 0, 0, 0.25], ["Au", "4e", 0, 0.5, 0], ["F", "16n", 0.1417, 0.3072, 0.1278]], "relaxed_in": "r²SCAN", "starting_structure": "a guess, made by putting other elements into another crystal's structure, and relaxing or resizing it with learned potentials"}, "ground_state": {"method": "r²SCAN", "program": "our DFT code", "energy_above_hull_meV_per_atom": 0, "magnetic_order": "none"}, "run_times": {"this_property": ["Our DFT code, r²SCAN single point with density of states, 2 runs (22 atoms, 75 k-points, 600-point k-mesh for the density of states): 22 s each on 16 vCPUs (AMD EPYC).", "Of these, the runs added for the analysis of the shells (methods run: r²SCAN) used 5.9 vCPU-minutes.", "Of these, the runs added for the analysis of the band edges (methods run: r²SCAN) used 5.9 vCPU-minutes.", "A calculation may also rest on runs that weren't added for it."]}}